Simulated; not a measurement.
{"formula": "Ba7Ti2Ta4O21", "space_group": "R-3m", "property": "Bader charges", "method": {"name": "r²SCAN, with Bader's analysis of the density", "program": "our DFT code", "known_error": "In our tests on over 100 crystals, our DFT code's and VASP's mean charges of an element differed by 0.01 e in the median, and by about 0.3 e at most, in perchlorates, where our DFT code's match a calculation with all the electrons."}, "notes": ["Sites are numbered by element in the order of the structure's list, and are given only where an element's atoms differ by 0.05 e or more.", "A Bader charge is not an oxidation state: in a salt it's usually smaller, and in an alloy it also counts how the atoms share the space.", "Our own script averages the atoms' charges, and gives any maximum of the density on a bond between two like atoms of a non-metal or metalloid to those atoms.", "The values leave out spin–orbit coupling.", "The remaining notes are on the crystal's structure and ground state.", "In a wide-gap oxide of Ti, V, Nb, Ta, Mo or W, the gap in r²SCAN is typically 0 to 15% below the measured edge of absorption, by our tests."], "structure": {"cell": {"a": 5.767, "c": 49.67}, "sites": [["Ba", "3a", 0, 0, 0], ["Ba", "6c", 0, 0, 0.1503], ["Ba", "6c", 0, 0, 0.2357], ["Ba", "6c", 0, 0, 0.3818], ["Ti", "6c", 0, 0, 0.0747], ["Ta", "6c", 0, 0, 0.3081], ["Ta", "6c", 0, 0, 0.4553], ["O", "9e", 0.5, 0, 0], ["O", "18h", 0.1634, 0.8366, 0.0924], ["O", "18h", 0.1637, 0.8363, 0.4726], ["O", "18h", 0.1643, 0.8357, 0.7127]], "relaxed_in": "r²SCAN", "starting_structure": "a guess, made by putting other elements into another crystal's structure, and relaxing or resizing it with learned potentials"}, "values": {"mean_charges_e": {"Ba": 1.6, "Ti": 2.3, "Ta": 2.91, "O": -1.31}, "charges_of_unlike_sites_e": {"Ta1": 2.95, "Ta2": 2.87, "O1": -1.38, "O2": -1.3, "O3": -1.26, "O4": -1.33}, "mean_basin_volumes_Å3": {"Ba": 21.4, "Ti": 7.3, "Ta": 9.3, "O": 13.1}}, "ground_state": {"method": "r²SCAN", "program": "our DFT code", "energy_above_hull_meV_per_atom": 2, "magnetic_order": "none"}, "run_times": {"this_property": ["Our DFT code, r²SCAN single point with Bader charges (34 atoms, 100 k-points): 15 s on 16 vCPUs (AMD EPYC)."]}}